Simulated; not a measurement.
{"formula": "HfCrC", "space_group": "P-62m", "property": "orbital make-up of the electronic states", "method": {"name": "r²SCAN, with Löwdin's projections of the states", "program": "our DFT code", "known_error": "In our tests on 61 crystals, our DFT code and VASP agreed within 0.05 eV on a centre and 1 point on a share nine times in ten, but another choice of orbitals often changes a share by 10 to 60% of itself, and typically moves a centre by 0.1 eV, or by 0.3 for an early metal's d and 0.7 for a metal's p."}, "notes": ["Our DFT code projects the states on free atoms' orbitals, made orthogonal by Löwdin's method, and our own script averages over energy, so counts and shares are approximate.", "A shell's centre is the mean energy of the middle 80% of its filled states, over all its element's atoms, and its marks are the means around their 10% and 90% points. Its count includes its share of the bonds, so a formally empty shell has one too.", "Energies are from the Fermi level, and states are counted down to −17 eV. A shell may have gaps between its marks, so its centre is a mean and needn't be a level. Weight in a distant band can pull a mark far out, and the centre too.", "Densities of states are of both spins, and are converged to about 5%, except beside narrow peaks and in dips. Those at the Fermi level are averaged over about 0.1 eV, so beside a steep edge they take in its tail.", "The rest of the states lies in shells that aren't named, such as most elements' outer s, or in no orbital, as between the atoms. Most metals' empty p shells aren't projected on, so their neighbours' counts and shares take in part of that weight.", "These states are calculated without spin–orbit coupling, which would split Hf 5d.", "The remaining notes are on the crystal's structure and ground state.", "r²SCAN can give a metal moments that are too large, or that the real one lacks, and can choose the wrong order."], "values": {"filled_shells": {"Hf 5d": {"electrons_per_atom": 3.0, "centre_eV": -3.27, "lower_mark_eV": null, "upper_mark_eV": -1.1}, "Cr 3d": {"electrons_per_atom": 5.1, "centre_eV": -2.31, "lower_mark_eV": -5.4, "upper_mark_eV": -0.9}, "C 2p": {"electrons_per_atom": 3.4, "centre_eV": -4.2, "lower_mark_eV": -6.2, "upper_mark_eV": -1.9}}, "states_at_the_fermi_level_per_eV_per_atom": 0.27, "mean_states_per_eV_per_atom_in_ranges_from_the_fermi_level": {"−1.5 to 0 eV": 0.59, "−0.3 to 0 eV": 0.22, "0 to 0.3 eV": 0.28, "0 to 1.5 eV": 0.61}, "shares_at_the_fermi_level_percent": {"Cr 3d": 62, "Hf 5d": 27, "C 2p": 6, "the rest": 5}, "states_at_the_fermi_level_per_eV_per_atom_of_its_element": {"Hf 5d": 0.22, "Cr 3d": 0.51, "C 2p": 0.051}}, "structure": {"cell": {"a": 6.16, "c": 3.207}, "sites": [["Hf", "3f", 0.409, 0, 0], ["Cr", "3g", 0.7619, 0, 0.5], ["C", "1a", 0, 0, 0], ["C", "2d", "1/3", "2/3", 0.5]], "relaxed_in": "r²SCAN", "starting_structure": "a guess, made by putting other elements into a known structure and scaling its cell"}, "ground_state": {"method": "r²SCAN", "program": "our DFT code", "energy_above_hull_meV_per_atom": 506, "magnetic_order": "ferromagnetic"}, "notes_on_the_results": {"notes": ["Part of Hf 5d lies far down, among the s bands, which pull its lower mark down to −8.8 eV, so that isn't given as a value.", "Within 1.5 eV of the Fermi level the density of states, per eV and atom and averaged over about 0.1 eV, is highest (1.33) at −1.35 eV. It stays above half of that from −2.73 to −0.93 eV. Within 1.5 eV of the Fermi level it is lowest (0.19) at −0.30 eV."]}, "run_times": {"this_property": ["Our DFT code, r²SCAN single point with density of states (9 atoms, 539 k-points, 2,880-point k-mesh for the density of states, spin-polarised): 41 s on 16 vCPUs (AMD EPYC)."]}}